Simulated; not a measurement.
{"formula": "Cm2SiAt2", "space_group": "P-3m1", "property": "magnetic ground state among collinear orders", "method": {"name": "r²SCAN+rVV10", "program": "dft", "known_error": "On compounds of Ce, Yb and the actinides in our tests, it told rightly whether a magnet has a net moment or is an antiferromagnet in 29 of 41, and gave moments to 30 of 43 that have no magnetic order."}, "notes": ["The moments are spins alone, and a site's is that within a sphere whose radius is about 0.4 of its atom's shortest bond.", "The values with spin–orbit coupling rest on a further run, with no atom moved and the spins started along c. All the others leave it out.", "The polarisation is averaged over about 0.1 eV.", "Nearly all the compounds of At and Cm from which the hull is built are copies of like elements' compounds, so a missing competing phase is likelier than usual.", "Spin–orbit coupling, left out unless a result names it, is strong in At. In our r²SCAN tests it raised four astatides' formation energies by 0.2 eV per At atom, lowered KAtF₄'s by as much, and narrowed the astatides' gaps by up to 0.9 eV."], "caution": "Some of these results are doubtful; see the notes after them.", "values": {"magnetic_order": "ferromagnetic", "kind_of_order_is_decided_in_this_method": false, "net_moment_μB_per_formula_unit": 14.0, "magnetisation_T": 0.93, "site_moments_μB": {"Cm": 6.8, "Si": -0.16, "At": -0.04}, "spin_polarisation_at_fermi_level_percent": 100, "whole_band_gap_of_the_insulating_spin_eV": 1.0, "with_spin_orbit": {"sizes_of_spin_moments_μB": {"Cm": 6.64, "Si": 0.17}, "net_spin_moment_μB_per_formula_unit": 13.71}, "without_it_on_the_same_k_points": {"sizes_of_spin_moments_μB": {"Cm": 6.8, "Si": 0.16}, "net_spin_moment_μB_per_formula_unit": 14.0}, "list_of_orders": [{"order": "parallel spins", "energy_meV_per_magnetic_atom": 0}, {"order": "spins opposed in none of the Cm–Cm pairs at 4.01 Å and all at 8.20 Å", "energy_meV_per_magnetic_atom": 0.1}, {"order": "spins opposed in 1/3 of the Cm–Cm pairs at 4.01 Å and 1/3 at 8.20 Å", "energy_meV_per_magnetic_atom": 1.2}, {"order": "spins opposed in 1/3 of the Cm–Cm pairs at 4.01 Å and 2/3 at 8.20 Å", "energy_meV_per_magnetic_atom": 1.3}, {"order": "spins opposed in all of the Cm–Cm pairs at 4.01 Å and none at 8.20 Å", "energy_meV_per_magnetic_atom": 5.0}]}, "structure": {"cell": {"a": 4.295, "c": 10.973}, "sites": [["Cm", "2d", "1/3", "2/3", 0.1438], ["Si", "1a", 0, 0, 0], ["At", "2d", "1/3", "2/3", 0.6598]], "relaxed_in": "r²SCAN+rVV10", "starting_structure": "a guess, made by putting other elements into another crystal's structure, with its cell estimated from like compounds, by learned potentials and a fit to DFT's volumes"}, "ground_state": {"method": "r²SCAN+rVV10", "program": "dft", "energy_above_hull_meV_per_atom": 0}, "notes_on_the_results": {"notes": ["By their coarse meshes of k-points, the list's energies can be several meV off.", "The magnetic order is undecided, since the lowest states are too close to rank with confidence. One of them has opposed spins and no net moment, and the values are for another.", "No state is clearly lower than this one, of those found from nine collinear starts. The list's distances and energies, per Cm, are from rougher runs with fewer k-points, on the structure relaxed from parallel spins. With the full k-points, and relaxed only where that promised a gain, the best other state lies 0.1 meV per Cm lower. That is so slight that parallel spins are shown by convention. The list leaves out further states, from +5.7 up.", "It is a half-metal, with its gap in the minority spin.", "r²SCAN+rVV10 can choose the wrong magnetic order in a metal."]}}